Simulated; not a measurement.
{"series": "Adsorption of NHx on Si(100)-(2×1), with one OH and one H on each dimer, and every OH on the same side of the row", "what_changes": "the number of H", "about": "These values are gathered from the members' own records, and the series may have further members that aren't given here. A pair of members is compared in the methods that have both. The methods disagree on it if two put it in opposite orders, each by more than any stated margin, and it's otherwise too close to tell if one is within that margin. Signs are counted likewise. A percentage is null where the mean size is within the margin. Agreement between methods doesn't show that they're right.", "quantities": [{"quantity": "adsorption energy, in eV", "methods_and_checks": ["Plane-wave PAW DFT, with one adsorbate in a periodic slab's cell. A learned potential proposed the poses, r²SCAN+rVV10 relaxed the best, and the other functionals took its lowest structure, which they relaxed again on metals and left as it was elsewhere, so another form may be lower in them. Each value is for the lowest structure found in which the adsorbate stays whole, counted from the clean slab and the free adsorbate, and is negative for binding. A member that reacted in every start, or in effect in its lowest structure, is missing. Reactions weren't searched for and no barrier was calculated, so a member with no remark on a lower product may be only metastable too. Members can also differ in their cell, as each one's coverage shows, and unlike surfaces in their slab's thickness and in how fully they're ended."], "members": [{"member": "N", "note": "0.8 per nm²; N bonded to the surface's Si at 1.66 Å, with 1 Si–Si bond of the slab opened, reaching below the outermost atoms; counted from a metastable form of the clean slab; its class is unchecked against measurements; its own record has a doubt", "r²SCAN+rVV10": -4.95, "rev-vdW-DF2": -5.23, "RPBE-D3": -4.92, "HSE06-D3": -4.77}, {"member": "NH2", "note": "0.8 per nm²; N bonded to the surface's Si at 1.72 Å, with 1 Si–Si bond of the slab opened; counted from a metastable form of the clean slab; on a denser k-mesh than usual; this state may have a partly filled band, so its energy may depend more than usual on the coverage; the search also met a lower product of a reaction, at -2.41 eV in r²SCAN+rVV10; that product may have a partly filled band, so its energy may depend more than usual on the coverage; its class is unchecked against measurements; its own record has a doubt", "r²SCAN+rVV10": -2.02, "rev-vdW-DF2": -2.15, "RPBE-D3": -1.78}, {"member": "NH3", "note": "0.8 per nm²; hydrogen-bonded; counted from a metastable form of the clean slab; its class is unchecked against measurements", "r²SCAN+rVV10": -0.72, "rev-vdW-DF2": -0.7, "RPBE-D3": -0.66, "HSE06-D3": -0.71, "ωB97M-V": -0.63}], "agreement": {"margin": 0.05, "all methods": {"on_each_member's_sign": {"agree": 3, "disagree": 0}, "on_each_pair's_order": {"agree": 3, "disagree": 0}}, "rev-vdW-DF2 against r²SCAN+rVV10": {"on_each_member's_sign": {"agree": 3, "disagree": 0}, "on_each_pair's_order": {"agree": 3, "disagree": 0}, "mean_difference": -0.13, "mean_absolute_difference_as_percent_of_the_mean_size": 5.6, "mean_absolute_difference_in_changes_between_members_as_percent_of_their_mean_size": 7.1}, "RPBE-D3 against r²SCAN+rVV10": {"on_each_member's_sign": {"agree": 3, "disagree": 0}, "on_each_pair's_order": {"agree": 3, "disagree": 0}, "mean_difference": 0.11, "mean_absolute_difference_as_percent_of_the_mean_size": 4.3, "mean_absolute_difference_in_changes_between_members_as_percent_of_their_mean_size": 5.0}, "HSE06-D3 against r²SCAN+rVV10": {"on_each_member's_sign": {"agree": 2, "disagree": 0}, "on_each_pair's_order": {"agree": 1, "disagree": 0}, "mean_difference": 0.095, "mean_absolute_difference_as_percent_of_the_mean_size": 3.4, "mean_absolute_difference_in_changes_between_members_as_percent_of_their_mean_size": 4.0}}}]}